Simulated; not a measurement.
{"formula": "Sc5RuIn2", "space_group": "Pbam", "property": "plasma frequency and Fermi velocity", "method": {"name": "r²SCAN", "program": "The DFT code and BoltzTraP2 26.3.1", "known_error": "In our tests on 28 metals, its plasma frequencies missed the measured ones by 13% in the median and were mostly too high, most of all in the magnets Fe and FeSn, at 1.7 and 2.6 times the measured."}, "notes": ["BoltzTraP2 interpolated the bands from 720 irreducible k-points. The sums over the Fermi surface are at 300 K, without spin–orbit coupling. The plasma frequency is Drude's, unscreened. All electrons are taken to have one mean free path λ, which isn't calculated. Correlations that make electrons heavier are left out."], "caution": "The crystal's structure or ground state is in some doubt; see the notes after the results.", "structure": {"cell": {"a": 6.234, "b": 11.776, "c": 4.685}, "sites": [["Sc", "2a", 0, 0, 0], ["Sc", "4g", 0.1099, 0.2822, 0], ["Sc", "4h", 0.167, 0.5943, 0.5], ["Ru", "2c", 0, 0.5, 0], ["In", "4h", 0.1339, 0.8503, 0.5]], "relaxed_in": "r²SCAN", "starting_structure": "a guess, made by putting other elements into a known structure and scaling its cell"}, "values": {"plasma_frequency_eV": 2.26, "rms_fermi_velocity_1e5_m_per_s": 2.47, "resistivity_times_mean_free_path_1e-16_ohm_m2": 25.5, "lowest_plasma_frequency_eV": 2.1, "highest_plasma_frequency_eV": 2.36, "resistivity_times_mean_free_path_along_best_axis_1e-16_ohm_m2": 23.7, "resistivity_times_mean_free_path_along_worst_axis_1e-16_ohm_m2": 29.2}, "ground_state": {"method": "r²SCAN", "program": "dft", "energy_above_hull_meV_per_atom": 53, "magnetic_order": "none"}, "notes_on_the_results": {"notes": ["The plasma frequency is 2.36 eV along c, 2.31 along b and 2.10 along a, with a root mean square of 2.26. On their own k-mesh, these sums have 0.69 states per eV and atom at the Fermi level.", "The resistivity times λ is 23.7 × 10⁻¹⁶ Ω m² along c, 24.1 along b and 29.2 along a, with a harmonic mean of 25.5.", "The remaining notes are on the crystal's structure and ground state.", "The crystal's relaxation moved far from the starting structure."]}, "run_times": {"this_property": ["r²SCAN single point with band energies, 7 runs (16 atoms, 140 k-points): from 10 s (bands at 48 k-points) to 57 s (bands at 320 k-points) on 16 vCPUs, summing to 3.7 min.", "BoltzTraP2, band interpolation and Boltzmann transport, 4 runs (16 atoms): from 2 s (9 bands, 48 irreducible k-points) to 7 s (10 bands, 720 irreducible k-points) on 4 vCPUs, summing to 16 s.", "Together these used 61 vCPU-minutes."]}}